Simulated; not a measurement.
{"material": "P6₃/mmc NiSb(10-11) on Fm-3m KF(100)", "family": "metals on semiconductors and insulators", "design": {"substrate": "KF", "film": "NiSb", "fit": 1}, "method": "One abrupt interface between two stoichiometric slabs in vacuum, at 0 K, with the film strained to the substrate. Indices are on the axes of each space group's standard setting. Each crystal was relaxed beforehand in r²SCAN+rVV10 in VASP. The learned potential PET-MAD ranked its faces and endings, and with D3 chose the arrangement, and but for magnetic metals and some other magnets set the film's thinning and inner displacements and each slab's far face, which DFT holds as they are. r²SCAN+rVV10 in our DFT code (PAW, 480 eV, dipole correction) relaxed up to 6 Å on each side of the interface, and the same atoms of each slab alone, for up to three pairs of endings. The values are those of the pair with the highest work of separation less the cost of its two cuts, which is the potential's less what the bare slabs gain in DFT. Band edges are those of the unstrained bulk crystals in HSE06, plus any spin–orbit shift from r²SCAN in VASP, lined up by the atoms' potentials in each slab's middle, and followed to the interface along any field there.", "check_against_measurements": {"summary": "The barriers were compared with published measurements on 249 pairs, whatever face was measured and with a pair's two barriers related by its measured gap, and were 0.45 eV off for electrons and 0.53 for holes (root mean square), with the largest misses on wide gaps. Their differences between two substrates under one metal beat predicting none, though for electrons only narrowly without the gaps of over 5 eV, but those between two metals on one substrate didn't: they were 0.44 eV off against 0.38, though 70% of those measured at 0.2 eV or more had the right sign. The works were compared with those of 62 pairs, mostly from liquid drops on ceramics or glass and then raised by 28% (the median by which the solid metals' calculated surface energies exceed their liquids' measured surface tensions), and were 0.76 J/m² too high on average, most of all on nitrides, SiC and diamond, and their differences were worse than predicting none (1.04 against 0.54 J/m²). The dipole is unchecked. Where two metals' barriers were calculated to differ by 0.65 eV or more, the measured difference was typically a third of that, so a ranking of metals is the calculation's, and may not hold in real contacts. The 25 electron barriers that were calculated at 0.6 eV or less, with 1.5 eV or more for holes, were 0.5 eV too low on average. About a fifth of the library was added after this comparison: most of its magnets, ordered alloys and semimetals, every crystal of over 24 atoms, and those with Pr, Nd or a noble gas. Eleven electron barriers with those metals, seven of them Cr's, were then 0.77 eV off, or 0.43 without Cr on BN, which was 2.2 eV too low. Three more were stopped unfinished.", "properties": {"electron barrier": {"bar": "missed, with an error in a change of substrate of 0.63 eV, against a bar of 0.40 and 1.31 for predicting no change", "least_change_taken_as_resolved": "0.65 eV"}, "hole barrier": {"bar": "missed, with an error in a change of substrate of 0.80 eV, against a bar of 0.40 and 1.71 for predicting no change", "least_change_taken_as_resolved": "0.8 eV"}}, "failed": {"a barrier's change between two metals on one substrate": "an error of 0.44 eV, against a bar of 0.40 and 0.38 for predicting no change", "work of separation": "an error in a change of 1.04 J/m², against a bar of 0.45 and 0.54 for predicting no change"}}, "known_limit": "Against measurements of liquid metals on crystals with a gap, this method's works of separation did worse than predicting no change. They are those of ideal, clean faces, and can be many times the measured ones, above all on diamond, SiC and nitrides. Our DFT code often warns that a k-mesh, which is shifted off Γ, lacks the crystal's symmetry. For 107 bulk crystals with that warning, the HSE06 gaps were within 0.1 eV of VASP's. Its effect on the slabs is untested.", "warnings": ["Nothing tests how far the two crystals would react in time, or whether this interface could be grown. Other faces, endings or oxygen contents can give very different values."], "substrate": {"formula": "KF", "space_group": "Fm-3m", "lattice_lengths_A": [5.277, 5.277, 5.277], "face": "(100)", "cells_in_the_ending": 1, "outer_planes_before_relaxing": "KF, KF at 2.6 Å", "on_the_relaxed_bare_face": "each element's outermost atom lies at a depth of 0.0 Å for K and 0.0 Å for F", "hse06_gap_eV": 8.4, "r2scan_rvv10_gap_without_spin_orbit_coupling_eV": 6.93, "spin_orbit_coupling_included": false, "bare_ionisation_energy_eV": 7.69, "bare_electron_affinity_eV": -0.71}, "film": {"formula": "NiSb", "space_group": "P6_3/mmc", "lattice_lengths_A": [3.915, 3.915, 5.102], "face": "(10-11)", "cells_in_the_ending": 1, "outer_planes_before_relaxing": "Ni, NiSb at 1.3 Å, Sb at 1.6 Å, Ni at 2.8 Å", "on_the_relaxed_bare_face": "each element's outermost atom lies at a depth of 0.0 Å for Ni and 0.8 Å for Sb", "note": "The lattice lengths are the unstrained crystal's, and the bare levels the strained film's.", "bare_work_function_eV": 4.4}, "fit": "3 cells of NiSb(10-11) on 5 of KF(100), with [01-1-1] along [01-3], in 69.6 Å² and 130 atoms; the film is strained by +0.5% and −3.7% in the plane and +1.6% along its normal", "values": {"electron_barrier_eV": 2.9, "hole_barrier_eV": 5.5, "work_of_separation_J_per_m2": 0.62, "shortest_distance_across_A": 2.02, "interface_dipole_eV": 2.21}, "standard_errors": {}, "definitions": {"electron_barrier_eV": "The substrate's conduction edge less the Fermi level.", "hole_barrier_eV": "The Fermi level less the substrate's valence edge.", "work_of_separation_J_per_m2": "The energy to part the interface into two relaxed slabs, with the film still strained.", "shortest_distance_across_A": "The shortest distance between an atom of the substrate and one of the film.", "interface_dipole_eV": "How far joining raises the film's levels against the substrate's, from where a common vacuum level puts them."}, "search": ["the learned potential PET-MAD, with D3's dispersion, relaxed 32 placings of 2 pairs of endings, and has a work of separation of 0.71 J/m² for this one", "KF ends, before relaxing and in one cell of its face, in KF, KF at 2.6 Å", "NiSb ends, before relaxing and in one cell of its face, in Ni, NiSb at 1.3 Å, Sb at 1.6 Å, Ni at 2.8 Å"], "other_endings": ["in the same DFT with NiSb ending in NiSb, Sb at 0.5 Å, Ni at 1.6 Å, NiSb at 2.9 Å, which ranks 0.35 J/m² behind: electron barrier 4.68 eV, hole barrier 3.72 eV, dipole +0.71 eV and work of separation 0.26 J/m², with a bare work function of 4.68 eV for NiSb and Sb–F nearest across (its joined cell's furthest atom, of Ni, moved 0.28 Å)"], "bonding": "shortest distance across 2.02 Å (Ni–F, the film's atom first); contacts within 1.17 times their covalent radii and 0.7 Å of both atoms' shortest: Ni–F 2.9 per nm² at 2.02–2.10 Å, Sb–K 5.7 per nm² at 3.43–3.72 Å, Ni–K 1.4 per nm² at 3.65 Å", "structure": {"cell_A": [[3.731, 7.462, 0.0], [-7.462, 3.731, 0.0], [0.0, 0.0, 44.8]], "symbols": "K F K F K F K F K F K F K F K F K F K F K F K F K F K F K F K F K F K F K F K F K F K F K F K F K F K F K F K F K F K F K F K F K F K F K F Sb Ni Sb Ni Sb Ni Sb Ni Sb Ni Sb Ni Sb Ni Sb Ni Sb Ni Sb Ni Sb Ni Sb Ni Sb Ni Sb Ni Sb Ni Sb Ni Sb Ni Sb Ni Sb Ni Sb Ni Sb Ni Sb Ni Sb Ni Sb Ni Sb Ni Sb Ni Sb Ni Sb Ni Sb Ni Sb Ni", "substrate_atoms": 70, "positions_from_the_learned_potential_A": [[-3.73, 3.73, 6.87], [-1.87, 5.6, 6.89], [-1.86, 5.6, 9.52], [-3.73, 3.74, 9.5], [-3.73, 3.73, 12.16], [-1.87, 5.6, 12.16], [-1.87, 5.6, 14.8], [-3.73, 3.73, 14.8], [-3.73, 3.73, 17.44], [-1.87, 5.6, 17.44], [-1.82, 5.6, 20.07], [-3.74, 3.78, 20.21], [-3.62, 3.83, 22.86], [-1.57, 5.66, 23.12], [-3.73, 7.46, 6.87], [-1.87, 9.33, 6.89], [-1.86, 9.34, 9.52], [-3.73, 7.47, 9.5], [-3.73, 7.46, 12.16], [-1.87, 9.33, 12.16], [-1.87, 9.33, 14.8], [-3.73, 7.46, 14.8], [-3.73, 7.46, 17.44], [-1.87, 9.33, 17.44], [-1.85, 9.34, 20.11], [-3.69, 7.41, 20.24], [-3.74, 7.47, 22.89], [-1.83, 9.33, 22.95], [-3.73, 11.19, 6.87], [-5.6, 5.6, 6.89], [-5.59, 5.6, 9.52], [-7.46, 3.74, 9.5], [0.0, 0.0, 12.16], [-5.6, 5.6, 12.16], [-5.6, 5.6, 14.8], [0.0, 0.0, 14.8], [0.0, 0.0, 17.44], [-5.6, 5.6, 17.44], [-5.61, 5.59, 20.07], [-7.43, 3.72, 20.13], [3.56, 7.37, 22.75], [-5.82, 5.47, 23.05], [0.0, 3.73, 6.87], [1.87, 5.6, 6.89], [1.87, 5.6, 9.52], [0.0, 3.74, 9.5], [-0.0, 3.73, 12.16], [1.87, 5.6, 12.16], [1.87, 5.6, 14.8], [-0.0, 3.73, 14.8], [-0.0, 3.73, 17.44], [1.87, 5.6, 17.44], [1.9, 5.59, 19.99], [0.01, 3.73, 20.04], [0.04, 3.7, 22.58], [1.88, 5.49, 22.5], [0.0, 7.46, 6.87], [-1.87, 1.86, 6.89], [-1.86, 1.87, 9.52], [0.0, 7.47, 9.5], [-0.0, 7.46, 12.16], [-1.87, 1.87, 12.16], [-1.87, 1.87, 14.8], [-0.0, 7.46, 14.8], [-0.0, 7.46, 17.44], [-1.87, 1.87, 17.44], [-1.87, 1.87, 20.0], [-0.02, 7.47, 20.11], [0.19, 7.56, 22.71], [-1.84, 1.96, 22.54], [-5.94, 5.8, 37.93], [-1.87, 7.15, 37.45], [-2.7, 4.8, 37.47], [-4.82, 4.1, 36.22], [-1.99, 7.12, 34.99], [-2.89, 4.75, 34.79], [-5.07, 6.09, 34.6], [-0.96, 5.39, 33.35], [-3.09, 4.68, 32.17], [-5.25, 6.03, 31.94], [-1.19, 7.39, 31.7], [-3.31, 6.68, 30.5], [-5.44, 5.98, 29.31], [-1.38, 7.33, 29.07], [-2.29, 4.94, 28.91], [-4.42, 4.22, 27.7], [-1.57, 7.31, 26.43], [-2.47, 4.86, 26.4], [-4.53, 6.26, 26.09], [-0.67, 5.57, 24.94], [0.28, 5.8, 37.93], [-6.84, 3.42, 37.45], [-3.95, 8.54, 37.47], [1.4, 4.1, 36.22], [-3.23, 10.85, 34.99], [-4.14, 8.48, 34.79], [1.14, 6.09, 34.6], [-2.21, 9.12, 33.35], [-4.34, 8.41, 32.17], [0.97, 6.03, 31.94], [-6.17, 3.65, 31.7], [2.91, 6.68, 30.5], [0.78, 5.97, 29.29], [-6.36, 3.59, 29.07], [-3.55, 8.68, 28.88], [1.78, 4.25, 27.67], [-6.52, 3.52, 26.42], [-3.75, 8.65, 26.32], [1.55, 6.23, 25.91], [-1.74, 9.29, 24.95], [-0.96, 9.53, 37.93], [-0.62, 3.42, 37.45], [-1.46, 1.07, 37.47], [0.15, 7.83, 36.22], [-0.74, 3.39, 34.99], [-1.65, 1.02, 34.79], [-3.83, 2.36, 34.6], [0.28, 1.66, 33.35], [-1.85, 0.95, 32.17], [-4.01, 2.3, 31.94], [0.05, 3.65, 31.7], [-2.07, 2.95, 30.5], [-4.18, 2.23, 29.31], [-0.14, 3.59, 29.04], [-1.05, 1.21, 28.86], [0.57, 7.96, 27.66], [-0.27, 3.53, 26.32], [-1.19, 1.13, 26.28], [-3.34, 2.5, 26.01], [-6.56, 5.53, 24.95]], "relaxed_positions_A": [[-3.73, 3.73, 6.87], [-1.87, 5.6, 6.89], [-1.86, 5.6, 9.52], [-3.73, 3.74, 9.5], [-3.73, 3.73, 12.16], [-1.87, 5.6, 12.16], [-1.87, 5.6, 14.8], [-3.73, 3.73, 14.8], [-3.73, 3.73, 17.44], [-1.87, 5.6, 17.44], [-1.82, 5.6, 20.14], [-3.74, 3.79, 20.16], [-3.64, 3.85, 22.89], [-1.58, 5.67, 23.03], [-3.73, 7.46, 6.87], [-1.87, 9.33, 6.89], [-1.86, 9.34, 9.52], [-3.73, 7.47, 9.5], [-3.73, 7.46, 12.16], [-1.87, 9.33, 12.16], [-1.87, 9.33, 14.8], [-3.73, 7.46, 14.8], [-3.73, 7.46, 17.44], [-1.87, 9.33, 17.44], [-1.85, 9.34, 20.17], [-3.69, 7.42, 20.18], [-3.75, 7.48, 22.92], [-1.84, 9.34, 22.91], [-3.73, 11.19, 6.87], [-5.6, 5.6, 6.89], [-5.59, 5.6, 9.52], [-7.46, 3.74, 9.5], [0.0, 0.0, 12.16], [-5.6, 5.6, 12.16], [-5.6, 5.6, 14.8], [0.0, 0.0, 14.8], [0.0, 0.0, 17.44], [-5.6, 5.6, 17.44], [-5.61, 5.6, 20.14], [-7.43, 3.73, 20.08], [3.55, 7.38, 22.78], [-5.82, 5.49, 22.98], [0.0, 3.73, 6.87], [1.87, 5.6, 6.89], [1.87, 5.6, 9.52], [0.0, 3.74, 9.5], [0.0, 3.73, 12.16], [1.87, 5.6, 12.16], [1.87, 5.6, 14.8], [0.0, 3.73, 14.8], [0.0, 3.73, 17.44], [1.87, 5.6, 17.44], [1.9, 5.6, 19.99], [0.01, 3.74, 19.99], [0.04, 3.72, 22.59], [1.89, 5.5, 22.44], [0.0, 7.46, 6.87], [-1.87, 1.86, 6.89], [-1.86, 1.87, 9.52], [0.0, 7.47, 9.5], [0.0, 7.46, 12.16], [-1.87, 1.87, 12.16], [-1.87, 1.87, 14.8], [0.0, 7.46, 14.8], [0.0, 7.46, 17.44], [-1.87, 1.87, 17.44], [-1.87, 1.88, 20.0], [-0.01, 7.48, 20.07], [0.19, 7.58, 22.74], [-1.85, 1.98, 22.47], [-5.97, 5.78, 37.95], [-1.9, 7.13, 37.48], [-2.73, 4.78, 37.49], [-4.85, 4.08, 36.24], [-2.02, 7.1, 35.01], [-2.92, 4.73, 34.82], [-5.1, 6.07, 34.62], [-0.99, 5.37, 33.37], [-3.12, 4.66, 32.2], [-5.28, 6.01, 31.96], [-1.22, 7.36, 31.73], [-3.34, 6.66, 30.53], [-5.46, 5.96, 29.31], [-1.41, 7.31, 29.07], [-2.33, 4.92, 28.94], [-4.43, 4.21, 27.71], [-1.57, 7.3, 26.41], [-2.45, 4.85, 26.44], [-4.52, 6.25, 26.1], [-0.67, 5.57, 24.94], [0.25, 5.78, 37.95], [-6.87, 3.4, 37.48], [-3.97, 8.51, 37.49], [1.37, 4.08, 36.24], [-3.26, 10.83, 35.01], [-4.17, 8.46, 34.82], [1.12, 6.07, 34.62], [-2.24, 9.1, 33.37], [-4.36, 8.39, 32.2], [0.94, 6.01, 31.96], [-6.2, 3.63, 31.73], [2.88, 6.66, 30.53], [0.77, 5.96, 29.29], [-6.38, 3.57, 29.06], [-3.58, 8.66, 28.92], [1.78, 4.23, 27.68], [-6.52, 3.52, 26.38], [-3.73, 8.65, 26.38], [1.57, 6.22, 25.91], [-1.74, 9.29, 24.93], [-0.99, 9.51, 37.95], [-0.65, 3.4, 37.48], [-1.49, 1.05, 37.49], [0.12, 7.81, 36.24], [-0.77, 3.37, 35.01], [-1.68, 0.99, 34.82], [-3.86, 2.34, 34.62], [0.25, 1.64, 33.37], [-1.88, 0.93, 32.2], [-4.04, 2.28, 31.96], [0.02, 3.63, 31.73], [-2.1, 2.93, 30.53], [-4.2, 2.21, 29.3], [-0.17, 3.57, 29.03], [-1.08, 1.19, 28.89], [0.56, 7.94, 27.68], [-0.28, 3.51, 26.28], [-1.19, 1.13, 26.34], [-3.33, 2.49, 26.02], [-6.54, 5.52, 24.94]], "largest_force_eV_per_A": 0.06}, "run_times": ["structure search with the learned potential PET-MAD and D3 (130 atoms): 184 s on 16 vCPUs (AMD EPYC).", "r²SCAN+rVV10 potentials and edges of a bulk crystal in our DFT code (2 atoms): 5 s on 16 vCPUs (AMD EPYC).", "HSE06 band edges of a bulk crystal in our DFT code (2 atoms): 5 s on 16 vCPUs (AMD EPYC).", "r²SCAN+rVV10 relaxation of a slab in our DFT code, 5 runs (60 to 130 atoms): 39 to 342 s each on 16 vCPUs (AMD EPYC, Intel Xeon).", "r²SCAN+rVV10 single point of a slab in our DFT code, 5 runs (60 to 130 atoms): 61 to 477 s each on 16 vCPUs (AMD EPYC, Intel Xeon)."]}